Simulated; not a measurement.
{"series": "Competing phases: perovskite ATiO₃ with 4 Nd for A and 4 Al for Ti in 8 formula units, with its cations in a quasi-random order, stress-free", "what_changes": "A", "about": "These values are gathered from the members' own records, and the series may have further members that aren't given here. A pair of members is compared in the methods that have both. The methods disagree on it if two put it in opposite orders, each by more than any stated margin, and it's otherwise too close to tell if one is within that margin. Signs are counted likewise. A percentage is null where the mean size is within the margin. Agreement between methods doesn't show that they're right.", "quantities": [{"quantity": "its energy over the compounds into which it could split, in meV per formula unit", "methods_and_checks": ["DFT in VASP at 0 K, in small ordered cells, from structures that the learned potential PET-MAD proposed. Each functional has its own relaxations, but for HSE06, which is on the r²SCAN+rVV10 structures. For such cells it has no check against measurements. A doped cell is one arrangement in one shape of cell, either of which can decide the sign of a change."], "members": [{"member": "Ba", "note": "As the cell repeats, its added Nd and Al atoms form an endless network of sites under 4 Å apart. ", "r²SCAN+rVV10": 257.5, "PBEsol": 226.1, "LDA": 221.2, "HSE06": 270.3}, {"member": "Ca", "note": "As the cell repeats, its added Nd and Al atoms form an endless network of sites under 4 Å apart. ", "r²SCAN+rVV10": 75.5, "PBEsol": 58.5, "LDA": 66.9}, {"member": "Sr", "note": "As the cell repeats, its added Nd and Al atoms form an endless network of sites under 4 Å apart. ", "r²SCAN+rVV10": 99.8, "PBEsol": 81.8, "LDA": 76.8, "HSE06": 106.9}], "agreement": {"margin": 1.5, "all methods": {"on_each_member's_sign": {"agree": 3, "disagree": 0}, "on_each_pair's_order": {"agree": 3, "disagree": 0}}, "PBEsol against r²SCAN+rVV10": {"on_each_member's_sign": {"agree": 3, "disagree": 0}, "on_each_pair's_order": {"agree": 3, "disagree": 0}, "mean_difference": -22.1, "mean_absolute_difference_as_percent_of_the_mean_size": 15.3, "mean_absolute_difference_in_changes_between_members_as_percent_of_their_mean_size": 7.9}, "LDA against r²SCAN+rVV10": {"on_each_member's_sign": {"agree": 3, "disagree": 0}, "on_each_pair's_order": {"agree": 3, "disagree": 0}, "mean_difference": -22.6, "mean_absolute_difference_as_percent_of_the_mean_size": 15.7, "mean_absolute_difference_in_changes_between_members_as_percent_of_their_mean_size": 15.2}, "HSE06 against r²SCAN+rVV10": {"on_each_member's_sign": {"agree": 2, "disagree": 0}, "on_each_pair's_order": {"agree": 1, "disagree": 0}, "mean_difference": 9.95, "mean_absolute_difference_as_percent_of_the_mean_size": 5.6, "mean_absolute_difference_in_changes_between_members_as_percent_of_their_mean_size": 3.6}}}]}